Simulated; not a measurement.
{"property": "cleavage with guests", "host": "Cu", "host_structure": "fcc", "plane": "(1 1 1)", "guest": "Mn on Cu sites", "coverage": "18.09 per nm², which is 1 in 1 of the plane's own cells", "series": ["The cleavage of fcc Cu on (1 1 1), with guests on Cu sites, 1 in 1 cell", "The cleavage of fcc Cu on (1 1 1), with Mn on Cu sites"], "definition": "The guests lie in an ordered sheet at the cut. The work of separation is the energy to part the crystal at a cut, per unit area, and so is the sum of the two new faces' energies. The rigid one moves the two sides apart with no atom relaxed, and the traction is its slope with the opening. The relaxed work's change for each guest is the guest's energy on the new face less that in the crystal, which is the segregation energy in Rice and Wang's theory of embrittlement. A negative one weakens the crystal. The number of guests is fixed, as in a fast fracture, and every cell is neutral. The relaxed work takes them from their lowest form in the crystal to their lowest on a face, and the rigid one parts the crystal as it has relaxed around them. The rigid values are those of one cut. The cut one layer further along, or one that leaves the guests on the other half, can be weaker. Other defects of the same atoms in the crystal, such as an interstitial guest beside a vacancy, weren't searched, and may be lower. The z axis is the plane's normal, so a slab's upper face is (1 1 1).", "method": "r²SCAN in VASP 6.6.1 (a patched build), on 7 sites that are 14.4 Å thick, in a cell of 2.53 × 2.53 Å at 60°, with about 12.5 Å of vacuum once they're apart. The learned potential PET-MAD ranked the plane's cuts, of which r²SCAN's lowest was taken, and searched the clean faces for a reconstruction in this cell. It then relaxed the guest from the faces' outermost Cu sites, and from each sort of Cu site in the crystal, in 22 relaxations. r²SCAN relaxed the lowest forms, and every value and structure here is DFT's. In the crystal the plane's lattice and the cell's lean were held, and its height relaxed on the coarser mesh, so the traction at no opening isn't quite zero. The guest started from 10.5 and 3.5 μB, which VASP spreads over all its valence electrons, so that its d shell gets under half. Proposed forms in which a layer peels off, or a whole dense plane of a clean face slides onto other sites, were left out, since in a metastable crystal they begin another phase. The slab's middle, with 1 of its atoms, was held as in the crystal. The rest was relaxed on 144 k-points, and the energy is on 432 k-points, with Methfessel–Paxton smearing of 0.3 eV and, where its faces differ, a dipole correction. A relaxation had that only if the slab has a gap and its two vacuum levels differ by over 1 eV. The closed cell has the same points in the plane, and its cut was opened by lengthening its third vector, with fewer points along that as it opens, which can move the curve's tail by up to 3% of the work. All values are from plane waves to 600 eV and the PAW datasets Cu_GW and Mn_sv_GW. Stresses were corrected for the basis's Pulay stress. The clean cells were run without spin. PBEsol, RPBE and r²SCAN+rVV10 repeated the key energies, and the traction at r²SCAN's peak, as single points on its structures, strained to their own lattices, but for r²SCAN+rVV10, which is on r²SCAN's. The other functionals had the starting moments of r²SCAN's magnetic states, and tried no others. Bader's charges are from critic2. Neighbours are listed out to 3.08 Å, or to 1.22 times the nearest one's distance if that is more, and gaps are those on the k-mesh. There is no spin–orbit coupling, zero-point motion or temperature.", "known_errors": "On the cases calculated so far, the main method missed its check against published measurements, most of them taken from abstracts or at second hand: against solutes' measured enthalpies of segregation to elements' surfaces, the sign was right in 63 of 69. The size was off by 85% (0.33 eV) at the median of 30, and typically 1.7 times the measured one, and the order was right in 87% of the pairs whose measurements differ by over 30%. In a few tests, a finer k-mesh, a thicker slab or single points in a second code, our DFT code, moved a guest's change in the relaxed work by about 0.01 eV, or under 1% of its cell's work. A harder search of 9 random cases moved none by over 0.01 eV. Those forms are included, but a face, or a guest on a site, may have a lower one too. The changes in the rigid work and the traction depend far more on the guest's form, and on how it lies to the cut: with N in AlN, two equally low forms give the first as 0.0 and −1.0 eV. ", "change_in_the_relaxed_work_eV_per_guest": {"r2SCAN": 0.09, "PBEsol": 0.3, "RPBE": 0.22, "r2SCAN+rVV10": 0.09}, "agreement_on_that_change": "The methods agree on the sign. They span 0.21 eV, or 120% of their mean size.", "change_in_the_relaxed_work_percent": {"r2SCAN": 8.5, "PBEsol": 26.9, "RPBE": 26.9, "r2SCAN+rVV10": 7.0}, "change_in_the_rigid_work_eV_per_guest": {"r2SCAN": 0.09, "PBEsol": 0.3, "RPBE": 0.22, "r2SCAN+rVV10": 0.09}, "change_in_the_peak_traction_percent": {"r2SCAN": 7.1, "PBEsol": 22.8, "RPBE": 19.3, "r2SCAN+rVV10": 6.1}, "agreement_on_the_traction's_change": "The methods agree on the sign. They span 16.7 percentage points, or 121% of their mean size.", "relaxed_work_of_separation_J_per_m2": {"with_guests": {"r2SCAN": 3.41, "PBEsol": 4.17, "RPBE": 2.82, "r2SCAN+rVV10": 3.99}, "clean": {"r2SCAN": 3.14, "PBEsol": 3.29, "RPBE": 2.23, "r2SCAN+rVV10": 3.73}}, "peak_traction_GPa": {"with_guests": {"r2SCAN": 23.8, "PBEsol": 29.1, "RPBE": 20.7, "r2SCAN+rVV10": 25.5}, "clean": {"r2SCAN": 22.2, "PBEsol": 23.7, "RPBE": 17.3, "r2SCAN+rVV10": 24.0}}, "cut": {"bonds_broken_in_the_cell": "3 Cu–Cu of 2.53 Å", "outermost_atoms": "1 Cu on both faces", "gap_between_its_atomic_planes_ang": 2.06}, "perfect_crystal_r2SCAN": {"space_group": "Fm-3m (225)", "conventional_cell_to_which_the_indices_refer": {"a_ang": 3.573}, "atoms": [{"element": "Cu", "neighbours_ang": "12 Cu at 2.527", "bader_charge_e": 0.0}]}, "guest_in_the_crystal_r2SCAN": {"distance_from_the_cut's_middle_ang": 1.08, "neighbours_ang": "6 Mn at 2.527, 6 Cu at 2.610", "bader_charge_e": 0.25, "moment_muB": 3.29, "expansion_along_the_normal_ang": 0.23, "starts_on_the_coarser_mesh": [{"start": "one of the search's, from 10.5 μB on the guest", "ended": "as the one given"}, {"start": "one of the search's, from 3.5 μB on the guest", "energy_eV": 0.0}], "structure": {"cell_ang": [[2.527, 0.0, 0.0], [1.263, 2.188, 0.0], [-1.263, 0.729, 14.667]], "atoms_ang": ["Cu 1.263 0.729 1.116", "Cu 2.527 1.459 3.193", "Cu 3.790 2.188 5.256", "Cu 5.053 2.918 7.316", "Cu 6.317 3.647 9.379", "Cu 7.580 4.376 11.456", "Mn 8.844 5.106 13.620"]}}, "guest_on_a_face_r2SCAN": {"face": "upper", "height_over_the_host's_outermost_atom_ang": 2.17, "neighbours_ang": "6 Mn at 2.527, 3 Cu at 2.619", "bader_charge_e": 0.12, "moment_muB": 3.55, "work_function_eV": {"upper_face": 4.25, "lower_face": 4.85}, "moment_muB_per_cell": 3.87, "starts_on_the_coarser_mesh": [{"start": "one of the search's, from 10.5 μB on the guest", "ended": "as the one given"}, {"start": "one of the search's, from 3.5 μB on the guest", "energy_eV": 0.0}], "structure": {"cell_ang": [[2.527, 0.0, 0.0], [1.263, 2.188, 0.0], [0.0, 0.0, 24.9]], "atoms_ang": ["Cu 1.263 0.729 6.294", "Cu 2.526 1.458 8.336", "Cu 3.789 2.187 10.385", "Cu 5.053 2.917 12.439", "Cu 6.316 3.646 14.499", "Cu 7.579 4.376 16.575", "Mn 8.843 5.105 18.750"]}}, "clean_slab_r2SCAN": {"work_function_eV": 4.84, "largest_move_from_the_crystal's_sites_ang": 0.03}, "rigid_opening_with_guests_r2SCAN": {"columns": ["opening_ang", "energy_J_per_m2", "traction_GPa", "largest_moment_muB"], "rows": ["0 | 0.0 | 0.38 | 3.29", "0.25 | 0.286 | 19.4 | 3.37", "0.45 | 0.727 | 23.7 | 3.42", "0.5 | 0.847 | 23.8 | 3.42", "0.65 | 1.2 | 23.0 | 3.45", "0.9 | 1.736 | 19.5 | 3.47", "1.4 | 2.505 | 11.7 | 3.51", "2.2 | 3.105 | 4.27 | 3.53", "apart | 3.419 | – | 3.54"]}, "rigid_opening_clean_r2SCAN": {"columns": ["opening_ang", "energy_J_per_m2", "traction_GPa"], "rows": ["0 | 0.0 | -0.08", "0.25 | 0.274 | 18.6", "0.45 | 0.696 | 22.2", "0.65 | 1.135 | 21.2", "0.9 | 1.623 | 17.7", "1.4 | 2.32 | 10.6", "2.2 | 2.868 | 4.16", "apart | 3.149 | –"]}, "run_times": ["r²SCAN relaxation of the crystal, in VASP (1 atoms): 227 s on 16 vCPUs (AMD EPYC).", "a search of cuts and their faces on the learned potential PET-MAD (7 atoms): 66 s on 16 vCPUs (Intel Xeon).", "r²SCAN relaxation of a slab, in VASP, 4 runs (7 atoms): 52 to 358 s each on 16 vCPUs (AMD EPYC).", "r²SCAN relaxation of a slab, from a shake, in VASP, 2 runs (7 atoms): 236 to 262 s each on 16 vCPUs (AMD EPYC).", "a search of faces in a wider cell on the learned potential PET-MAD (7 atoms): 79 s on 16 vCPUs (AMD EPYC).", "a search of a guest's sites on the learned potential PET-MAD (7 atoms): 66 s on 16 vCPUs (AMD EPYC).", "r²SCAN single point of the closed cell, in VASP, 3 runs (7 atoms): 65 to 906 s each on 16 vCPUs (AMD EPYC).", "r²SCAN single point of a slab, in VASP, 4 runs (7 atoms): 76 to 625 s each on 16 vCPUs (AMD EPYC, Intel Xeon).", "r²SCAN single point of a partly opened cut, in VASP, 13 runs (7 atoms): 100 to 451 s each on 16 vCPUs (AMD EPYC).", "PBEsol relaxation of the crystal, in VASP (1 atoms): 38 s on 16 vCPUs (AMD EPYC).", "PBEsol single point of the closed cell, in VASP, 3 runs (7 atoms): 56 to 371 s each on 16 vCPUs (AMD EPYC, Intel Xeon).", "PBEsol single point of a slab, in VASP, 4 runs (7 atoms): 40 to 227 s each on 16 vCPUs (AMD EPYC, Intel Xeon).", "PBEsol single point of a partly opened cut, in VASP, 2 runs (7 atoms): 58 to 139 s each on 16 vCPUs (AMD EPYC).", "RPBE relaxation of the crystal, in VASP (1 atoms): 43 s on 16 vCPUs (AMD EPYC).", "RPBE single point of the closed cell, in VASP, 2 runs (7 atoms): 90 to 253 s each on 16 vCPUs (AMD EPYC, Intel Xeon).", "RPBE single point of a slab, in VASP, 4 runs (7 atoms): 57 to 309 s each on 16 vCPUs (AMD EPYC).", "RPBE single point of a partly opened cut, in VASP, 2 runs (7 atoms): 46 to 244 s each on 16 vCPUs (AMD EPYC, Intel Xeon).", "r²SCAN+rVV10 single point of the closed cell, in VASP, 2 runs (7 atoms): 186 to 588 s each on 16 vCPUs (AMD EPYC).", "r²SCAN+rVV10 single point of a slab, in VASP, 4 runs (7 atoms): 123 to 1,383 s each on 16 vCPUs (AMD EPYC).", "r²SCAN+rVV10 single point of a partly opened cut, in VASP, 2 runs (7 atoms): 176 to 389 s each on 16 vCPUs (AMD EPYC).", "r²SCAN relaxation of the crystal with its guest, in VASP, 2 runs (7 atoms): 221 to 226 s each on 16 vCPUs (AMD EPYC)."]}